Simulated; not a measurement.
{"formula": "Zr6ZnS2", "space_group": "Pnnm", "property": "plasma frequency and Fermi velocity", "method": {"name": "r²SCAN", "program": "The DFT code and BoltzTraP2 26.3.1", "known_error": "In our tests on 28 metals, its plasma frequencies missed the measured ones by 13% in the median and were mostly too high, most of all in the magnets Fe and FeSn, at 1.7 and 2.6 times the measured."}, "notes": ["BoltzTraP2 interpolated the bands from 990 irreducible k-points. The sums over the Fermi surface are at 300 K, without spin–orbit coupling. The plasma frequency is Drude's, unscreened. All electrons are taken to have one mean free path λ, which isn't calculated. Correlations that make electrons heavier are left out."], "values": {"plasma_frequency_eV": 2.25, "rms_fermi_velocity_1e5_m_per_s": 2.43, "resistivity_times_mean_free_path_1e-16_ohm_m2": 25.3, "lowest_plasma_frequency_eV": 1.38, "highest_plasma_frequency_eV": 3.36, "resistivity_times_mean_free_path_along_best_axis_1e-16_ohm_m2": 12.2, "resistivity_times_mean_free_path_along_worst_axis_1e-16_ohm_m2": 55.8}, "structure": {"cell": {"a": 12.641, "b": 15.407, "c": 3.603}, "sites": [["Zr", "4g", 0.0223, 0.1058, 0], ["Zr", "4g", 0.0847, 0.5753, 0], ["Zr", "4g", 0.3153, 0.7143, 0], ["Zr", "4g", 0.3412, 0.4732, 0], ["Zr", "4g", 0.3845, 0.9142, 0], ["Zr", "4g", 0.4067, 0.2486, 0], ["Zn", "4g", 0.2532, 0.0917, 0], ["S", "4g", 0.0566, 0.2878, 0], ["S", "4g", 0.189, 0.8491, 0]], "relaxed_in": "r²SCAN", "starting_structure": "a guess, made by putting other elements into another crystal's structure, and relaxing or resizing it with learned potentials"}, "ground_state": {"method": "r²SCAN", "program": "dft", "energy_above_hull_meV_per_atom": 0, "magnetic_order": "none"}, "notes_on_the_results": {"notes": ["The plasma frequency is 3.36 eV along c, 1.41 along a and 1.38 along b, with a root mean square of 2.25. On their own k-mesh, these sums have 0.64 states per eV and atom at the Fermi level.", "The resistivity times λ is 12.2 × 10⁻¹⁶ Ω m² along c, 53.2 along a and 55.8 along b, with a harmonic mean of 25.3."]}, "run_times": {"this_property": ["r²SCAN single point with band energies, 10 runs (36 atoms, 64 k-points): from 35 s (bands at 32 k-points) to 5.7 min (bands at 416 k-points) on 16 vCPUs (Intel Xeon), summing to 29 min.", "BoltzTraP2, band interpolation and Boltzmann transport, 5 runs (36 atoms, 24 bands): from 3 s (159 irreducible k-points) to 9 s (990 irreducible k-points) on 4 vCPUs (Intel Xeon), summing to 24 s.", "Together these used 7.7 vCPU-hours."]}}